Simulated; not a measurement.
{"formula": "Zr3MnSi2", "space_group": "Pnma", "property": "magnetic ground state among collinear orders", "method": {"name": "r²SCAN", "program": "dft", "known_error": "On metals of V to Ni other than oxides and halides in our tests, it told rightly whether a magnet has a net moment or is an antiferromagnet in 82 of 96, made strong magnets' net moments 14% too large on average, and gave moments to 13 of 22 that have no magnetic order. Its competing phases and elements may have used any of our builds. Put on one zero, their energies agreed within 0.13 meV per atom in nine of ten, but about one magnetic run in fifty ended in another state."}, "notes": ["The moments are spins alone, and a site's is that within a sphere whose radius is about 0.4 of its atom's shortest bond.", "A label such as Zr1 counts that element's sites, in the structure's order.", "Plain r²SCAN's moments in the antiferromagnetic metals that we tested were about right where the measured ones are large, but 1 to 2 μB too high where those are about 2 μB or less. Plain r²SCAN also gives moments, small or large, to many metals that have no magnetic order."], "caution": "Some of these results are doubtful; see the notes after them.", "values": {"magnetic_order": "antiferromagnetic", "kind_of_order_is_decided_in_this_method": true, "net_moment_μB_per_formula_unit": 0.0, "site_moments_μB": {"Zr1": [0.03, -0.03], "Zr3": [0.24, -0.24], "Mn": [3.08, -3.08]}, "list_of_orders": [{"order": "the ground state's order (spins opposed in none of the Mn–Mn pairs at 3.15 Å, all at 6.33 Å, none at 6.49 Å and all at 6.52 Å)", "energy_meV_per_magnetic_atom": -32}, {"order": "spins opposed in none of the Mn–Mn pairs at 3.15 Å, half at 6.33 Å, none at 6.49 Å and half at 6.52 Å", "energy_meV_per_magnetic_atom": -16.1}, {"order": "spins opposed in half of the Mn–Mn pairs at 3.15 Å, half at 6.33 Å, half at 6.49 Å and none at 6.52 Å", "energy_meV_per_magnetic_atom": -10.6}, {"order": "spins opposed in half of the Mn–Mn pairs at 3.15 Å, half at 6.33 Å, half at 6.49 Å and all at 6.52 Å", "energy_meV_per_magnetic_atom": -4.0}, {"order": "parallel spins", "energy_meV_per_magnetic_atom": 0}, {"order": "spins opposed in all of the Mn–Mn pairs at 3.15 Å, all at 6.33 Å, all at 6.49 Å and none at 6.52 Å", "energy_meV_per_magnetic_atom": 16.9}]}, "structure": {"cell": {"a": 10.816, "b": 4.049, "c": 9.866}, "sites": [["Zr", "4c", 0.0433, 0.25, 0.1363], ["Zr", "4c", 0.2263, 0.25, 0.8182], ["Zr", "4c", 0.3424, 0.25, 0.103], ["Mn", "4c", 0.1012, 0.25, 0.427], ["Si", "4c", 0.3215, 0.25, 0.5125], ["Si", "4c", 0.4912, 0.25, 0.8307]], "relaxed_in": "r²SCAN", "starting_structure": "a guess, made by putting other elements into a known structure and scaling its cell"}, "ground_state": {"method": "r²SCAN", "program": "dft", "energy_above_hull_meV_per_atom": 123}, "notes_on_the_results": {"notes": ["By their coarse meshes of k-points, the list's energies can be several meV off.", "The crystal's relaxation moved far from the starting structure.", "Spins are parallel out to 4.05 Å, and opposed in all of the Mn–Mn pairs at 6.23 Å and in all at 6.44 Å. The spins form (100) layers 2.2 to 3.2 Å apart, two up and two down.", "This is the lowest state found from 11 collinear starts. The list's distances and energies, per Mn, are from rougher runs with fewer k-points, on the structure relaxed from parallel spins. With the two compared states relaxed and with the full k-points, this state lies 49 meV per Mn below parallel spins. The list leaves out further states, from −1.4 up."]}}